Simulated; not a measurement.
{"formula": "MnGa3", "space_group": "Pnma", "property": "Bader charges", "method": {"name": "r²SCAN, with Bader's analysis of the density", "program": "our DFT code", "known_error": "In our tests on over 100 crystals, our DFT code's and VASP's mean charges of an element differed by 0.01 e in the median, and by about 0.3 e at most, in perchlorates, where our DFT code's match a calculation with all the electrons."}, "notes": ["Sites are numbered by element in the order of the structure's list, and are given only where an element's atoms differ by 0.05 e or more.", "A Bader charge is not an oxidation state: in a salt it's usually smaller, and in an alloy it also counts how the atoms share the space.", "Our own script averages the atoms' charges, and gives any maximum of the density on a bond between two like atoms of a non-metal or metalloid to those atoms.", "Electrons between the atoms, as in an electride, count as an atom's unless the density has a maximum there.", "The remaining notes are on the crystal's structure and ground state.", "r²SCAN can give a metal moments that are too large, or that the real one lacks, and can choose the wrong order."], "caution": "The crystal's structure or ground state is in some doubt; see the notes after the results.", "structure": {"cell": {"a": 6.174, "b": 8.116, "c": 5.061}, "sites": [["Mn", "4c", 0.1548, 0.25, 0.1266], ["Ga", "4c", 0.5236, 0.25, 0.8752], ["Ga", "8d", 0.1852, 0.5292, 0.8964]], "relaxed_in": "r²SCAN", "starting_structure": "a guess, made by putting other elements into a known structure and scaling its cell"}, "values": {"mean_charges_e": {"Mn": 0.23, "Ga": -0.08}, "charges_of_unlike_sites_e": {"Ga1": 0.0, "Ga2": -0.11}, "mean_basin_volumes_Å3": {"Mn": 13.1, "Ga": 16.8}}, "ground_state": {"method": "r²SCAN", "program": "our DFT code", "energy_above_hull_meV_per_atom": 77, "magnetic_order": "antiferromagnetic"}, "notes_on_the_results": {"notes": ["The remaining notes are on the crystal's structure and ground state.", "Another structure of this formula, one built by analogy with a form of FeGa₃, in space group P4_2/mnm, lies 11 meV per atom below the crystal."]}, "run_times": {"this_property": ["Our DFT code, r²SCAN single point with Bader charges (16 atoms, 336 k-points, spin-polarised): 83 s on 16 vCPUs (AMD EPYC)."]}}